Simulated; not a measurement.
{"series": "Ordered monolayers: R–NH₂ → RNH₂*; bare rutile GeO₂(110); 4.20 molecules per nm²", "what_changes": "the tail", "about": "These values are gathered from the members' own records, and the series may have further members that aren't given here. A pair of members is compared in the methods that have both. The methods disagree on it if two put it in opposite orders, each by more than any stated margin, and it's otherwise too close to tell if one is within that margin. Signs are counted likewise. A percentage is null where the mean size is within the margin. Agreement between methods doesn't show that they're right.", "quantities": [{"quantity": "the energy of the equation, per molecule, in eV", "methods_and_checks": ["Plane-wave PAW DFT in VASP 6.6.1, at 0 K with no vibrations. rev-vdW-DF2 relaxed the structures, and r²SCAN+rVV10, optB88-vdW and BEEF-vdW are single points on those. These calculations missed our marks against measured monolayers, as their changes of work function are off by 69 to 87%, mostly too negative, and their energies are unchecked. A second, harder search of 55 random layers found a packing over 0.1 eV lower for 3 of them, by up to 0.3 eV (16%). It moved their changes of work function, which depend strongly on the packing, by about 0.14 eV (12%) on average, and by up to 1.6 eV."], "members": [{"member": "R = butyl", "note": "Not every molecule has a bond to the face, going by distances.", "rev-vdW-DF2": -1.67, "r²SCAN+rVV10": -1.81, "optB88-vdW": -1.86, "BEEF-vdW": -1.33}, {"member": "R = phenyl", "note": "Not every molecule has a bond to the face, going by distances.", "rev-vdW-DF2": -1.49, "r²SCAN+rVV10": -1.66, "optB88-vdW": -1.69, "BEEF-vdW": -1.04}, {"member": "R = octyl", "note": "Not every molecule has a bond to the face, going by distances.", "rev-vdW-DF2": -1.96, "r²SCAN+rVV10": -2.08, "optB88-vdW": -2.27, "BEEF-vdW": -1.61}, {"member": "R = dodecyl", "note": "Not every molecule has a bond to the face, going by distances.", "rev-vdW-DF2": -2.31, "r²SCAN+rVV10": -2.44, "optB88-vdW": -2.77, "BEEF-vdW": -1.85}, {"member": "R = octadecyl", "note": "Not every molecule has a bond to the face, going by distances.", "rev-vdW-DF2": -2.82, "r²SCAN+rVV10": -2.98, "optB88-vdW": -3.47, "BEEF-vdW": -2.25}], "agreement": {"margin": 0.1, "all methods": {"on_each_member's_sign": {"agree": 5, "disagree": 0}, "on_each_pair's_order": {"agree": 10, "disagree": 0}}, "r²SCAN+rVV10 against rev-vdW-DF2": {"on_each_member's_sign": {"agree": 5, "disagree": 0}, "on_each_pair's_order": {"agree": 10, "disagree": 0}, "mean_difference": -0.144, "mean_absolute_difference_as_percent_of_the_mean_size": 7.0, "mean_absolute_difference_in_changes_between_members_as_percent_of_their_mean_size": 3.9}, "optB88-vdW against rev-vdW-DF2": {"on_each_member's_sign": {"agree": 5, "disagree": 0}, "on_each_pair's_order": {"agree": 10, "disagree": 0}, "mean_difference": -0.362, "mean_absolute_difference_as_percent_of_the_mean_size": 17.7, "mean_absolute_difference_in_changes_between_members_as_percent_of_their_mean_size": 35.8}, "BEEF-vdW against rev-vdW-DF2": {"on_each_member's_sign": {"agree": 5, "disagree": 0}, "on_each_pair's_order": {"agree": 10, "disagree": 0}, "mean_difference": 0.434, "mean_absolute_difference_as_percent_of_the_mean_size": 21.2, "mean_absolute_difference_in_changes_between_members_as_percent_of_their_mean_size": 17.3}}}, {"quantity": "the change of work function, in eV", "methods_and_checks": ["Plane-wave PAW DFT in VASP 6.6.1, at 0 K with no vibrations. rev-vdW-DF2 relaxed the structures, and r²SCAN+rVV10, optB88-vdW and BEEF-vdW are single points on those. These calculations missed our marks against measured monolayers, as their changes of work function are off by 69 to 87%, mostly too negative, and their energies are unchecked. A second, harder search of 55 random layers found a packing over 0.1 eV lower for 3 of them, by up to 0.3 eV (16%). It moved their changes of work function, which depend strongly on the packing, by about 0.14 eV (12%) on average, and by up to 1.6 eV."], "members": [{"member": "R = butyl", "note": "Not every molecule has a bond to the face, going by distances.", "rev-vdW-DF2": -2.89, "r²SCAN+rVV10": -2.95, "optB88-vdW": -2.89, "BEEF-vdW": -2.88}, {"member": "R = phenyl", "note": "Not every molecule has a bond to the face, going by distances.", "rev-vdW-DF2": -2.42, "r²SCAN+rVV10": -2.47, "optB88-vdW": -2.44, "BEEF-vdW": -2.41}, {"member": "R = octyl", "note": "Not every molecule has a bond to the face, going by distances.", "rev-vdW-DF2": -2.82, "r²SCAN+rVV10": -2.89, "optB88-vdW": -2.83, "BEEF-vdW": -2.81}, {"member": "R = dodecyl", "note": "Not every molecule has a bond to the face, going by distances.", "rev-vdW-DF2": -2.91, "r²SCAN+rVV10": -2.97, "optB88-vdW": -2.92, "BEEF-vdW": -2.9}, {"member": "R = octadecyl", "note": "Not every molecule has a bond to the face, going by distances.", "rev-vdW-DF2": -2.98, "r²SCAN+rVV10": -3.05, "optB88-vdW": -2.99, "BEEF-vdW": -2.97}], "agreement": {"margin": 0.3, "all methods": {"on_each_member's_sign": {"agree": 5, "disagree": 0}, "on_each_pair's_order": {"agree": 4, "disagree": 0, "too_close_to_tell": 6}}, "r²SCAN+rVV10 against rev-vdW-DF2": {"on_each_member's_sign": {"agree": 5, "disagree": 0}, "on_each_pair's_order": {"agree": 4, "disagree": 0, "too_close_to_tell": 6}, "mean_difference": -0.062, "mean_absolute_difference_as_percent_of_the_mean_size": 2.2, "mean_absolute_difference_in_changes_between_members_as_percent_of_their_mean_size": null}, "optB88-vdW against rev-vdW-DF2": {"on_each_member's_sign": {"agree": 5, "disagree": 0}, "on_each_pair's_order": {"agree": 4, "disagree": 0, "too_close_to_tell": 6}, "mean_difference": -0.01, "mean_absolute_difference_as_percent_of_the_mean_size": 0.4, "mean_absolute_difference_in_changes_between_members_as_percent_of_their_mean_size": null}, "BEEF-vdW against rev-vdW-DF2": {"on_each_member's_sign": {"agree": 5, "disagree": 0}, "on_each_pair's_order": {"agree": 4, "disagree": 0, "too_close_to_tell": 6}, "mean_difference": 0.01, "mean_absolute_difference_as_percent_of_the_mean_size": 0.4, "mean_absolute_difference_in_changes_between_members_as_percent_of_their_mean_size": null}}}]}